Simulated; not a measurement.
{"material": "C2/c Cu₆Sn₅(001) on F-43m InSb(110)", "family": "metals on semiconductors and insulators", "design": {"substrate": "InSb", "film": "Cu6Sn5", "fit": 1}, "method": "One abrupt interface between two stoichiometric slabs in vacuum, at 0 K, with the film strained to the substrate. Indices are on the axes of each space group's standard setting. Each crystal was relaxed beforehand in r²SCAN+rVV10 in VASP. The learned potential PET-MAD ranked its faces and endings, and with D3 chose the arrangement, and but for magnetic metals and some other magnets set the film's thinning and inner displacements and each slab's far face, which DFT holds as they are. r²SCAN+rVV10 in our DFT code (PAW, 480 eV, dipole correction) relaxed up to 6 Å on each side of the interface, and the same atoms of each slab alone, for up to three pairs of endings. The values are those of the pair with the highest work of separation less the cost of its two cuts, which is the potential's less what the bare slabs gain in DFT. Band edges are those of the unstrained bulk crystals in HSE06, plus any spin–orbit shift from r²SCAN in VASP, lined up by the atoms' potentials in each slab's middle, and followed to the interface along any field there.", "check_against_measurements": {"summary": "The barriers were compared with published measurements on 249 pairs, whatever face was measured and with a pair's two barriers related by its measured gap, and were 0.45 eV off for electrons and 0.53 for holes (root mean square), with the largest misses on wide gaps. Their differences between two substrates under one metal beat predicting none, though for electrons only narrowly without the gaps of over 5 eV, but those between two metals on one substrate didn't: they were 0.44 eV off against 0.38, though 70% of those measured at 0.2 eV or more had the right sign. The works were compared with those of 62 pairs, mostly from liquid drops on ceramics or glass and then raised by 28% (the median by which the solid metals' calculated surface energies exceed their liquids' measured surface tensions), and were 0.76 J/m² too high on average, most of all on nitrides, SiC and diamond, and their differences were worse than predicting none (1.04 against 0.54 J/m²). The dipole is unchecked. Where two metals' barriers were calculated to differ by 0.65 eV or more, the measured difference was typically a third of that, so a ranking of metals is the calculation's, and may not hold in real contacts. The 25 electron barriers that were calculated at 0.6 eV or less, with 1.5 eV or more for holes, were 0.5 eV too low on average. About a fifth of the library was added after this comparison: most of its magnets, ordered alloys and semimetals, every crystal of over 24 atoms, and those with Pr, Nd or a noble gas. Eleven electron barriers with those metals, seven of them Cr's, were then 0.77 eV off, or 0.43 without Cr on BN, which was 2.2 eV too low. Three more were stopped unfinished.", "properties": {"electron barrier": {"bar": "missed, with an error in a change of substrate of 0.63 eV, against a bar of 0.40 and 1.31 for predicting no change", "least_change_taken_as_resolved": "0.65 eV"}, "hole barrier": {"bar": "missed, with an error in a change of substrate of 0.80 eV, against a bar of 0.40 and 1.71 for predicting no change", "least_change_taken_as_resolved": "0.8 eV"}}, "failed": {"a barrier's change between two metals on one substrate": "an error of 0.44 eV, against a bar of 0.40 and 0.38 for predicting no change", "work of separation": "an error in a change of 1.04 J/m², against a bar of 0.45 and 0.54 for predicting no change"}}, "known_limit": "Against measurements of liquid metals on crystals with a gap, this method's works of separation did worse than predicting no change. They are those of ideal, clean faces, and can be many times the measured ones, above all on diamond, SiC and nitrides. Our DFT code often warns that a k-mesh, which is shifted off Γ, lacks the crystal's symmetry. For 107 bulk crystals with that warning, the HSE06 gaps were within 0.1 eV of VASP's. Its effect on the slabs is untested.", "warnings": ["Nothing tests how far the two crystals would react in time, or whether this interface could be grown. Other faces, endings or oxygen contents can give very different values."], "caution": "Some of these results are doubtful; see the notes after them.", "substrate": {"formula": "InSb", "space_group": "F-43m", "lattice_lengths_A": [6.528, 6.528, 6.528], "face": "(110)", "cells_in_the_ending": 1, "outer_planes_before_relaxing": "InSb, InSb at 2.3 Å", "on_the_relaxed_bare_face": "each element's outermost atom lies at a depth of 0.0 Å for Sb and 0.8 Å for In", "hse06_gap_eV": 0.09, "r2scan_rvv10_gap_without_spin_orbit_coupling_eV": 0.09, "spin_orbit_coupling_included": true, "bare_ionisation_energy_eV": 4.59, "bare_electron_affinity_eV": 4.5}, "film": {"formula": "Cu6Sn5", "space_group": "C2/c", "lattice_lengths_A": [10.944, 7.237, 9.824], "face": "(001)", "cells_in_the_ending": 1, "outer_planes_before_relaxing": "Cu, Sn at 0.3 Å, Cu at 0.9 Å, CuSn at 1.4 Å", "on_the_relaxed_bare_face": "each element's outermost atom lies at a depth of 0.0 Å for Sn and 0.1 Å for Cu", "note": "The lattice lengths are the unstrained crystal's, and the bare levels the strained film's.", "bare_work_function_eV": 4.49}, "fit": "3 cells of Cu₆Sn₅(001) on 4 of InSb(110), with [1-10] along [001], in 120.5 Å² and 179 atoms; the film is strained by +4.2% and −2.6% in the plane and −0.8% along its normal", "values": {"electron_barrier_eV": -0.05, "hole_barrier_eV": 0.14, "work_of_separation_J_per_m2": 1.01, "shortest_distance_across_A": 2.53, "interface_dipole_eV": 0.04}, "standard_errors": {"electron_barrier_eV": 0.2, "hole_barrier_eV": 0.2, "interface_dipole_eV": 0.2}, "definitions": {"electron_barrier_eV": "The substrate's conduction edge less the Fermi level.", "hole_barrier_eV": "The Fermi level less the substrate's valence edge.", "work_of_separation_J_per_m2": "The energy to part the interface into two relaxed slabs, with the film still strained.", "shortest_distance_across_A": "The shortest distance between an atom of the substrate and one of the film.", "interface_dipole_eV": "How far joining raises the film's levels against the substrate's, from where a common vacuum level puts them.", "standard_errors": "Rough allowances for tied endings, a field in a slab, charge in r²SCAN's bands or a semimetal's gap on the k-mesh. They aren't statistical, and leave out the method's own error."}, "search": ["the learned potential PET-MAD, with D3's dispersion, relaxed 48 placings of 3 pairs of endings, and has a work of separation of 1.09 J/m² for this one", "InSb ends, before relaxing and in one cell of its face, in InSb, InSb at 2.3 Å", "Cu₆Sn₅ ends, before relaxing and in one cell of its face, in Cu, Sn at 0.3 Å, Cu at 0.9 Å, CuSn at 1.4 Å"], "other_endings": ["in the same DFT with Cu₆Sn₅ ending in Cu, CuSn at 0.9 Å, Sn at 1.3 Å, Cu at 2.1 Å, which ranks 0.08 J/m² behind: electron barrier −0.14 eV, hole barrier 0.23 eV, dipole +0.06 eV and work of separation 0.97 J/m², with a bare work function of 4.42 eV for Cu₆Sn₅ and Cu–Sb nearest across (its joined cell's furthest atom, of In, moved 0.64 Å; less sure, for charge in r²SCAN's own bands and a negative barrier)", "in the same DFT with Cu₆Sn₅ ending in CuSn, Sn at 0.6 Å, Cu at 1.3 Å, Sn at 1.7 Å, which ranks 0.14 J/m² behind: electron barrier −0.16 eV, hole barrier 0.25 eV, dipole +0.20 eV and work of separation 0.87 J/m², with a bare work function of 4.54 eV for Cu₆Sn₅ and Cu–In nearest across (its joined cell's furthest atom, of In, moved 2.53 Å; less sure, for charge in r²SCAN's own bands, a negative barrier and a rearranged joined cell)"], "bonding": "shortest distance across 2.53 Å (Cu–Sb, the film's atom first); contacts within 1.17 times their covalent radii and 0.7 Å of both atoms' shortest: Cu–Sb 4.1 per nm² at 2.53–2.80 Å, Cu–In 5.8 per nm² at 2.63–3.12 Å, Sn–Sb 3.3 per nm² at 2.82–3.18 Å, Sn–In 2.5 per nm² at 2.95–3.27 Å", "structure": {"cell_A": [[0.0, 6.528, 0.0], [-18.463, 0.0, 0.0], [0.0, 0.0, 50.4]], "symbols": "In Sb In Sb In Sb In Sb In Sb In Sb In Sb In Sb In Sb In Sb In Sb In Sb In Sb In Sb In Sb In Sb In Sb In Sb In Sb In Sb In Sb In Sb In Sb In Sb In Sb In Sb In Sb In Sb In Sb In Sb In Sb In Sb In Sb In Sb In Sb In Sb In Sb In Sb In Sb In Sb Sn Cu Sn Cu Sn Cu Cu Sn Cu Sn Cu Sn Cu Sn Cu Sn Cu Cu Sn Cu Sn Cu Sn Cu Sn Cu Sn Cu Cu Sn Cu Sn Cu Sn Cu Sn Cu Sn Cu Cu Sn Cu Sn Cu Sn Cu Sn Cu Sn Cu Cu Sn Cu Sn Cu Sn Cu Sn Cu Sn Cu Cu Sn Cu Sn Cu Sn Cu Sn Cu Sn Cu Cu Sn Cu Sn Cu Sn Cu Sn Cu Sn Cu Cu Sn Cu Sn Cu Sn Cu Sn Cu Sn Cu Cu Sn Cu Sn Cu", "substrate_atoms": 80, "positions_from_the_learned_potential_A": [[-11.54, 3.73, 8.04], [-13.85, 5.1, 7.22], [-13.84, 6.47, 9.72], [-11.53, 1.58, 9.82], [-11.54, 3.26, 12.09], [-13.85, 4.9, 12.09], [-13.85, 0.0, 14.4], [-11.54, 1.63, 14.4], [-11.54, 3.26, 16.71], [-13.85, 4.9, 16.71], [-13.85, 0.0, 19.02], [-11.54, 1.63, 19.02], [-11.54, 3.26, 21.32], [-13.85, 4.9, 21.32], [-13.85, 0.0, 23.63], [-11.54, 1.63, 23.63], [-11.57, 3.18, 26.0], [-13.85, 4.83, 25.92], [-14.0, 5.99, 28.48], [-11.78, 1.44, 28.35], [-6.93, 3.73, 8.04], [-9.23, 5.1, 7.22], [-9.22, 6.47, 9.72], [-6.92, 1.58, 9.82], [-6.92, 3.26, 12.09], [-9.23, 4.9, 12.09], [-9.23, 0.0, 14.4], [-6.92, 1.63, 14.4], [-6.92, 3.26, 16.71], [-9.23, 4.9, 16.71], [-9.23, 0.0, 19.02], [-6.92, 1.63, 19.02], [-6.92, 3.26, 21.32], [-9.23, 4.9, 21.32], [-9.23, 0.0, 23.63], [-6.92, 1.63, 23.63], [-6.87, 3.48, 25.81], [-9.3, 4.96, 25.95], [-9.13, 0.35, 28.06], [-7.37, 2.52, 28.49], [-2.31, 3.73, 8.04], [-4.62, 5.1, 7.22], [-4.61, 6.47, 9.72], [-2.3, 1.58, 9.82], [-2.31, 3.26, 12.09], [-4.62, 4.9, 12.09], [-4.62, 0.0, 14.4], [-2.31, 1.63, 14.4], [-2.31, 3.26, 16.71], [-4.62, 4.9, 16.71], [-4.62, 0.0, 19.02], [-2.31, 1.63, 19.02], [-2.31, 3.26, 21.32], [-4.62, 4.9, 21.32], [-4.62, 0.0, 23.63], [-2.31, 1.63, 23.63], [-2.55, 3.18, 26.01], [-4.62, 5.16, 26.11], [-4.59, 1.31, 27.43], [-1.25, 1.96, 28.44], [-16.16, 3.73, 8.04], [-18.46, 5.1, 7.22], [-18.46, 6.47, 9.72], [-16.15, 1.58, 9.82], [-16.15, 3.26, 12.09], [0.0, 4.9, 12.09], [0.0, 0.0, 14.4], [-16.15, 1.63, 14.4], [-16.15, 3.26, 16.71], [0.0, 4.9, 16.71], [0.0, 0.0, 19.02], [-16.15, 1.63, 19.02], [-16.15, 3.26, 21.32], [0.0, 4.9, 21.32], [0.0, 0.0, 23.63], [-16.15, 1.63, 23.63], [-16.21, 3.35, 25.8], [-0.14, 4.83, 25.91], [-18.08, 6.03, 28.43], [-15.93, 1.38, 27.81], [-9.33, 5.26, 43.18], [-11.87, 5.72, 42.72], [-8.49, 1.86, 42.82], [-7.11, 6.02, 41.91], [-11.71, 1.61, 41.81], [-8.26, 4.01, 41.02], [-13.16, 6.11, 40.57], [-10.95, 4.47, 40.58], [-9.59, 2.15, 40.17], [-8.48, 6.28, 39.6], [-11.11, 0.38, 39.29], [-7.57, 3.17, 38.49], [-12.41, 5.09, 38.24], [-11.06, 2.67, 37.97], [-7.57, 5.46, 37.19], [-10.21, 6.09, 36.87], [-9.03, 3.65, 36.29], [-11.63, 4.09, 35.83], [-7.69, 1.3, 35.83], [-10.35, 1.79, 35.38], [-13.03, 2.08, 34.74], [-11.57, 6.33, 34.48], [-10.16, 4.0, 33.72], [-12.87, 4.49, 33.45], [-9.37, 0.51, 33.16], [-7.97, 4.74, 32.43], [-12.62, 0.3, 32.06], [-9.21, 2.7, 31.67], [-7.87, 0.38, 30.95], [-11.78, 3.17, 30.77], [-10.36, 0.82, 30.65], [-9.13, 4.69, 30.0], [-11.78, 5.58, 29.84], [-3.17, 0.9, 43.18], [-5.72, 1.37, 42.72], [-2.33, 4.04, 42.82], [-0.96, 1.67, 41.91], [-5.56, 3.78, 41.81], [-2.1, 6.19, 41.02], [-7.0, 1.76, 40.57], [-4.8, 0.12, 40.58], [-3.44, 4.32, 40.17], [-2.33, 1.93, 39.6], [-4.95, 2.56, 39.29], [-1.42, 5.34, 38.49], [-6.26, 0.73, 38.24], [-4.9, 4.84, 37.97], [-1.41, 1.11, 37.19], [-4.05, 1.74, 36.87], [-2.88, 5.83, 36.29], [-5.47, 6.27, 35.83], [-1.53, 3.48, 35.83], [-4.2, 3.96, 35.38], [-6.88, 4.22, 34.81], [-5.4, 1.97, 34.47], [-4.01, 6.17, 33.69], [-6.68, 0.07, 33.47], [-3.19, 2.75, 33.22], [-1.81, 0.48, 32.45], [-6.57, 2.44, 32.11], [-3.0, 4.97, 31.55], [-1.79, 2.74, 31.0], [-5.68, 5.34, 31.06], [-4.35, 3.06, 30.82], [-3.21, 0.66, 30.14], [-5.72, 1.2, 29.89], [-15.48, 3.08, 43.18], [-18.03, 3.54, 42.72], [-14.64, 6.21, 42.82], [-13.27, 3.84, 41.91], [-17.86, 5.96, 41.81], [-14.41, 1.83, 41.02], [-0.85, 3.93, 40.57], [-17.11, 2.29, 40.58], [-15.74, 6.5, 40.17], [-14.64, 4.11, 39.6], [-17.26, 4.74, 39.29], [-13.73, 0.99, 38.49], [-0.1, 2.91, 38.24], [-17.21, 0.49, 37.97], [-13.72, 3.28, 37.19], [-16.36, 3.91, 36.87], [-15.19, 1.48, 36.29], [-17.78, 1.92, 35.83], [-13.84, 5.66, 35.83], [-16.51, 6.14, 35.38], [-0.71, 6.41, 34.82], [-17.68, 4.16, 34.48], [-16.19, 1.89, 33.76], [-0.51, 2.31, 33.52], [-15.52, 4.96, 33.12], [-14.01, 2.64, 32.25], [-0.4, 4.72, 32.13], [-15.27, 0.62, 31.55], [-14.03, 4.87, 30.87], [-17.91, 1.17, 31.27], [-16.7, 5.33, 30.63], [-15.64, 2.94, 30.12], [-18.21, 3.59, 29.81]], "relaxed_positions_A": [[-11.54, 3.73, 8.04], [-13.85, 5.1, 7.22], [-13.84, 6.47, 9.72], [-11.53, 1.58, 9.82], [-11.54, 3.26, 12.09], [-13.85, 4.9, 12.09], [-13.85, 0.0, 14.4], [-11.54, 1.63, 14.4], [-11.54, 3.26, 16.71], [-13.85, 4.9, 16.71], [-13.85, 0.0, 19.02], [-11.54, 1.63, 19.02], [-11.54, 3.26, 21.32], [-13.85, 4.9, 21.32], [-13.85, 0.0, 23.63], [-11.54, 1.63, 23.63], [-11.54, 3.18, 26.0], [-13.83, 4.82, 25.91], [-14.01, 5.95, 28.49], [-11.82, 1.46, 28.37], [-6.93, 3.73, 8.04], [-9.23, 5.1, 7.22], [-9.22, 6.47, 9.72], [-6.92, 1.58, 9.82], [-6.92, 3.26, 12.09], [-9.23, 4.9, 12.09], [-9.23, 0.0, 14.4], [-6.92, 1.63, 14.4], [-6.92, 3.26, 16.71], [-9.23, 4.9, 16.71], [-9.23, 0.0, 19.02], [-6.92, 1.63, 19.02], [-6.92, 3.26, 21.32], [-9.23, 4.9, 21.32], [-9.23, 0.0, 23.63], [-6.92, 1.63, 23.63], [-6.87, 3.49, 25.81], [-9.29, 4.98, 25.96], [-9.17, 0.38, 28.07], [-7.37, 2.52, 28.46], [-2.31, 3.73, 8.04], [-4.62, 5.1, 7.22], [-4.61, 6.47, 9.72], [-2.3, 1.58, 9.82], [-2.31, 3.26, 12.09], [-4.62, 4.9, 12.09], [-4.62, 0.0, 14.4], [-2.31, 1.63, 14.4], [-2.31, 3.26, 16.71], [-4.62, 4.9, 16.71], [-4.62, 0.0, 19.02], [-2.31, 1.63, 19.02], [-2.31, 3.26, 21.32], [-4.62, 4.9, 21.32], [-4.62, 0.0, 23.63], [-2.31, 1.63, 23.63], [-2.54, 3.17, 26.03], [-4.61, 5.16, 26.11], [-4.61, 1.3, 27.44], [-1.25, 1.97, 28.46], [-16.16, 3.73, 8.04], [-18.46, 5.1, 7.22], [-18.46, 6.47, 9.72], [-16.15, 1.58, 9.82], [-16.15, 3.26, 12.09], [0.0, 4.9, 12.09], [0.0, 0.0, 14.4], [-16.15, 1.63, 14.4], [-16.15, 3.26, 16.71], [0.0, 4.9, 16.71], [0.0, 0.0, 19.02], [-16.15, 1.63, 19.02], [-16.15, 3.26, 21.32], [0.0, 4.9, 21.32], [0.0, 0.0, 23.63], [-16.15, 1.63, 23.63], [-16.21, 3.34, 25.81], [-0.14, 4.83, 25.92], [-18.09, 6.02, 28.45], [-15.94, 1.37, 27.81], [-9.34, 5.25, 43.21], [-11.88, 5.72, 42.75], [-8.5, 1.86, 42.86], [-7.12, 6.02, 41.95], [-11.72, 1.61, 41.84], [-8.27, 4.01, 41.05], [-13.17, 6.11, 40.6], [-10.96, 4.47, 40.61], [-9.6, 2.15, 40.2], [-8.49, 6.28, 39.64], [-11.12, 0.38, 39.32], [-7.58, 3.17, 38.52], [-12.42, 5.08, 38.27], [-11.07, 2.67, 38.0], [-7.58, 5.46, 37.22], [-10.22, 6.09, 36.91], [-9.04, 3.65, 36.32], [-11.64, 4.09, 35.87], [-7.7, 1.3, 35.86], [-10.37, 1.79, 35.42], [-13.04, 2.09, 34.76], [-11.57, 6.32, 34.51], [-10.16, 3.98, 33.75], [-12.89, 4.49, 33.47], [-9.37, 0.5, 33.17], [-7.96, 4.74, 32.44], [-12.59, 0.28, 32.07], [-9.19, 2.68, 31.69], [-7.89, 0.39, 30.92], [-11.78, 3.19, 30.8], [-10.36, 0.82, 30.67], [-9.14, 4.67, 30.0], [-11.77, 5.58, 29.81], [-3.18, 0.9, 43.21], [-5.73, 1.36, 42.75], [-2.34, 4.03, 42.86], [-0.97, 1.66, 41.95], [-5.57, 3.78, 41.84], [-2.11, 6.18, 41.05], [-7.02, 1.75, 40.6], [-4.81, 0.12, 40.61], [-3.45, 4.32, 40.2], [-2.34, 1.93, 39.64], [-4.96, 2.56, 39.32], [-1.43, 5.34, 38.52], [-6.27, 0.73, 38.27], [-4.91, 4.84, 38.0], [-1.43, 1.11, 37.22], [-4.07, 1.74, 36.91], [-2.89, 5.83, 36.32], [-5.49, 6.27, 35.87], [-1.54, 3.48, 35.86], [-4.21, 3.96, 35.42], [-6.89, 4.22, 34.83], [-5.4, 1.95, 34.5], [-3.99, 6.15, 33.72], [-6.67, 0.05, 33.5], [-3.2, 2.75, 33.23], [-1.8, 0.48, 32.44], [-6.55, 2.42, 32.14], [-2.99, 4.98, 31.54], [-1.8, 2.75, 31.0], [-5.69, 5.35, 31.04], [-4.33, 3.07, 30.83], [-3.22, 0.65, 30.14], [-5.73, 1.24, 29.91], [-15.49, 3.08, 43.21], [-18.04, 3.54, 42.75], [-14.65, 6.21, 42.86], [-13.28, 3.84, 41.95], [-17.88, 5.96, 41.84], [-14.42, 1.83, 41.05], [-0.86, 3.93, 40.6], [-17.12, 2.29, 40.61], [-15.75, 6.5, 40.2], [-14.65, 4.1, 39.64], [-17.27, 4.73, 39.32], [-13.74, 0.99, 38.52], [-0.11, 2.91, 38.27], [-17.22, 0.49, 38.0], [-13.73, 3.28, 37.22], [-16.37, 3.91, 36.91], [-15.2, 1.48, 36.32], [-17.79, 1.91, 35.87], [-13.85, 5.65, 35.86], [-16.52, 6.14, 35.42], [-0.73, 6.42, 34.83], [-17.69, 4.15, 34.51], [-16.18, 1.87, 33.79], [-0.51, 2.3, 33.54], [-15.53, 4.96, 33.15], [-14.0, 2.62, 32.27], [-0.39, 4.7, 32.15], [-15.25, 0.6, 31.58], [-14.04, 4.87, 30.89], [-17.92, 1.19, 31.25], [-16.69, 5.33, 30.65], [-15.64, 2.93, 30.14], [-18.2, 3.6, 29.82]], "largest_force_eV_per_A": 0.021}, "notes_on_the_results": {"warnings": ["r²SCAN inverts InSb's bands, at least with spin–orbit coupling, so its shifts are those of its p and s levels at Γ, which were told apart once beforehand. Its edges are less sure for that.", "The Fermi level has reached r²SCAN's own conduction band, whose carriers hold it back, so the barriers are less sure. The edges are read just behind the relaxed atoms.", "A negative barrier's size isn't reliable, since the edges were corrected after the charge had settled, and the k-mesh misses the band's extremum. It means that there is little or no barrier, and that the other is about the gap.", "The joined cell has rearranged, moving an atom of In in InSb by 1.5 Å, and another search could end elsewhere."]}, "run_times": ["structure search with the learned potential PET-MAD and D3 (179 atoms): 369 s on 16 vCPUs (AMD EPYC).", "r²SCAN+rVV10 potentials and edges of a bulk crystal in our DFT code (2 atoms): 5 s on 16 vCPUs (AMD EPYC).", "HSE06 band edges of a bulk crystal in our DFT code (2 atoms): 6 s on 16 vCPUs (AMD EPYC).", "r²SCAN+rVV10 relaxation of a slab in our DFT code, 3 runs (179 atoms): 664 to 695 s each on 60 vCPUs (Intel Xeon).", "r²SCAN+rVV10 single point of a slab in our DFT code, 3 runs (179 atoms): 450 to 658 s each on 60 vCPUs (Intel Xeon).", "r²SCAN+rVV10 relaxation of a slab in our DFT code, 4 runs (80 to 99 atoms): 190 to 595 s each on 16 vCPUs (Intel Xeon).", "r²SCAN+rVV10 single point of a slab in our DFT code, 4 runs (80 to 99 atoms): 248 to 466 s each on 16 vCPUs (Intel Xeon)."]}